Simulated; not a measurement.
{"material": "P6₃/m Nb₃Te₄(10-10) on Cmcm InPO₄(011)", "family": "metals on semiconductors and insulators", "design": {"substrate": "InPO4", "film": "Nb3Te4", "fit": 1}, "method": "One abrupt interface between two stoichiometric slabs in vacuum, at 0 K, with the film strained to the substrate. Indices are on the axes of each space group's standard setting. Each crystal was relaxed beforehand in r²SCAN+rVV10 in VASP. The learned potential PET-MAD ranked its faces and endings, and with D3 chose the arrangement, and but for magnetic metals and some other magnets set the film's thinning and inner displacements and each slab's far face, which DFT holds as they are. r²SCAN+rVV10 in our DFT code (PAW, 480 eV, dipole correction) relaxed up to 6 Å on each side of the interface, and the same atoms of each slab alone, for up to three pairs of endings. The values are those of the pair with the highest work of separation less the cost of its two cuts, which is the potential's less what the bare slabs gain in DFT. Band edges are those of the unstrained bulk crystals in HSE06, plus any spin–orbit shift from r²SCAN in VASP, lined up by the atoms' potentials in each slab's middle, and followed to the interface along any field there.", "check_against_measurements": {"summary": "The barriers were compared with published measurements on 249 pairs, whatever face was measured and with a pair's two barriers related by its measured gap, and were 0.45 eV off for electrons and 0.53 for holes (root mean square), with the largest misses on wide gaps. Their differences between two substrates under one metal beat predicting none, though for electrons only narrowly without the gaps of over 5 eV, but those between two metals on one substrate didn't: they were 0.44 eV off against 0.38, though 70% of those measured at 0.2 eV or more had the right sign. The works were compared with those of 62 pairs, mostly from liquid drops on ceramics or glass and then raised by 28% (the median by which the solid metals' calculated surface energies exceed their liquids' measured surface tensions), and were 0.76 J/m² too high on average, most of all on nitrides, SiC and diamond, and their differences were worse than predicting none (1.04 against 0.54 J/m²). The dipole is unchecked. Where two metals' barriers were calculated to differ by 0.65 eV or more, the measured difference was typically a third of that, so a ranking of metals is the calculation's, and may not hold in real contacts. The 25 electron barriers that were calculated at 0.6 eV or less, with 1.5 eV or more for holes, were 0.5 eV too low on average. About a fifth of the library was added after this comparison: most of its magnets, ordered alloys and semimetals, every crystal of over 24 atoms, and those with Pr, Nd or a noble gas. Eleven electron barriers with those metals, seven of them Cr's, were then 0.77 eV off, or 0.43 without Cr on BN, which was 2.2 eV too low. Three more were stopped unfinished.", "properties": {"electron barrier": {"bar": "missed, with an error in a change of substrate of 0.63 eV, against a bar of 0.40 and 1.31 for predicting no change", "least_change_taken_as_resolved": "0.65 eV"}, "hole barrier": {"bar": "missed, with an error in a change of substrate of 0.80 eV, against a bar of 0.40 and 1.71 for predicting no change", "least_change_taken_as_resolved": "0.8 eV"}}, "failed": {"a barrier's change between two metals on one substrate": "an error of 0.44 eV, against a bar of 0.40 and 0.38 for predicting no change", "work of separation": "an error in a change of 1.04 J/m², against a bar of 0.45 and 0.54 for predicting no change"}}, "known_limit": "Against measurements of liquid metals on crystals with a gap, this method's works of separation did worse than predicting no change. They are those of ideal, clean faces, and can be many times the measured ones, above all on diamond, SiC and nitrides.", "warnings": ["Nothing tests how far the two crystals would react in time, or whether this interface could be grown. Other faces, endings or oxygen contents can give very different values."], "substrate": {"formula": "InPO4", "space_group": "Cmcm", "lattice_lengths_A": [5.329, 7.944, 6.783], "face": "(011)", "cells_in_the_ending": 1, "outer_planes_before_relaxing": "O₄, P at 0.6 Å, In₂ at 1.1 Å, P at 1.7 Å", "on_the_relaxed_bare_face": "each element's outermost atom lies at a depth of 0.0 Å for O, 0.7 Å for P and 1.2 Å for In", "hse06_gap_eV": 4.53, "r2scan_rvv10_gap_without_spin_orbit_coupling_eV": 3.34, "spin_orbit_coupling_included": true, "bare_ionisation_energy_eV": 9.28, "bare_electron_affinity_eV": 4.75}, "film": {"formula": "Nb3Te4", "space_group": "P6_3/m", "lattice_lengths_A": [10.752, 10.752, 3.648], "face": "(10-10)", "cells_in_the_ending": 1, "outer_planes_before_relaxing": "Nb, Te at 0.3 Å, Te at 1.5 Å, Nb at 1.9 Å", "on_the_relaxed_bare_face": "each element's outermost atom lies at a depth of 0.0 Å for Nb and 0.0 Å for Te", "note": "The lattice lengths are the unstrained crystal's, and the bare levels the strained film's.", "bare_work_function_eV": 3.58}, "fit": "3 cells of Nb₃Te₄(10-10) on 2 of InPO₄(011), with [1-210] along [01-1], in 111.3 Å² and 252 atoms; the film is strained by −2.6% and −2.8% in the plane and +2.6% along its normal", "values": {"electron_barrier_eV": 1.37, "hole_barrier_eV": 3.16, "work_of_separation_J_per_m2": 1.46, "shortest_distance_across_A": 1.99, "interface_dipole_eV": -2.54}, "standard_errors": {}, "definitions": {"electron_barrier_eV": "The substrate's conduction edge less the Fermi level.", "hole_barrier_eV": "The Fermi level less the substrate's valence edge.", "work_of_separation_J_per_m2": "The energy to part the interface into two relaxed slabs, with the film still strained.", "shortest_distance_across_A": "The shortest distance between an atom of the substrate and one of the film.", "interface_dipole_eV": "How far joining raises the film's levels against the substrate's, from where a common vacuum level puts them."}, "search": ["the learned potential PET-MAD, with D3's dispersion, relaxed 32 placings of 2 pairs of endings, and has a work of separation of 1.55 J/m² for this one", "InPO₄ ends, before relaxing and in one cell of its face, in O₄, P at 0.6 Å, In₂ at 1.1 Å, P at 1.7 Å", "Nb₃Te₄ ends, before relaxing and in one cell of its face, in Nb, Te at 0.3 Å, Te at 1.5 Å, Nb at 1.9 Å"], "other_endings": ["in the same DFT with Nb₃Te₄ ending in Te, Te₂ at 0.6 Å, Nb at 1.1 Å, Nb₂ at 2.1 Å, which ranks 0.95 J/m² behind: electron barrier 1.26 eV, hole barrier 3.27 eV, dipole −1.40 eV and work of separation 0.52 J/m², with a bare work function of 4.62 eV for Nb₃Te₄ and Te–O nearest across (its joined cell's furthest atom, of Nb, moved 0.37 Å)"], "bonding": "shortest distance across 1.99 Å (Nb–O, the film's atom first); contacts within 1.17 times their covalent radii and 0.7 Å of both atoms' shortest: Nb–O 5.4 per nm² at 1.99–2.28 Å, Nb–In 1.8 per nm² at 2.81–2.86 Å, Te–In 0.9 per nm² at 3.11 Å", "structure": {"cell_A": [[0.0, 10.446, 0.0], [-10.658, 0.0, 0.0], [0.0, 0.0, 50.4]], "symbols": "O O O O P In In P O O O O O O O O P In In P O O O O O O O O P In In P O O O O O O O O P In In P O O O O O O O O P In In P O O O O O O O O P In In P O O O O O O O O P In In P O O O O O O O O P In In P O O O O O O O O P In In P O O O O O O O O P In In P O O O O O O O O P In In P O O O O O O O O P In In P O O O O O O O O P In In P O O O O O O O O P In In P O O O O Te Te Te Nb Nb Nb Nb Te Te Te Nb Te Te Nb Te Te Te Nb Nb Nb Nb Te Te Te Nb Te Te Nb Te Te Te Nb Nb Nb Nb Te Te Te Nb Te Te Nb Te Te Te Nb Nb Nb Nb Te Te Te Nb Te Te Nb Te Te Te Nb Nb Nb Nb Te Te Te Nb Te Te Nb Te Te Te Nb Nb Nb Nb Te Te Te Nb Te Te Nb", "substrate_atoms": 168, "positions_from_the_learned_potential_A": [[-4.07, 1.24, 7.04], [-1.26, 1.23, 7.03], [-5.32, 9.51, 7.1], [-5.33, 4.18, 6.88], [-5.33, 0.57, 7.58], [-2.66, 2.31, 8.09], [-5.33, 7.88, 8.26], [-5.33, 4.44, 8.32], [-5.33, 0.65, 9.12], [-5.33, 5.96, 8.75], [-1.29, 3.84, 9.05], [-4.03, 3.84, 9.04], [-1.4, 8.65, 9.66], [-3.93, 8.66, 9.66], [-2.67, 6.53, 9.71], [-2.67, 1.14, 9.82], [-2.66, 7.94, 10.24], [-5.33, 9.95, 10.8], [-2.66, 4.65, 10.61], [-2.66, 1.43, 11.3], [-2.67, 8.18, 11.72], [-2.67, 2.89, 11.7], [-3.93, 0.75, 11.92], [-1.4, 0.75, 11.91], [-4.05, 5.57, 12.16], [-1.28, 5.57, 12.16], [-5.33, 3.45, 12.31], [-5.33, 8.59, 12.38], [-5.33, 4.89, 12.77], [-2.66, 6.86, 13.32], [-5.33, 1.64, 13.32], [-5.33, 8.83, 13.87], [-5.33, 5.13, 14.27], [-5.33, 10.27, 14.34], [-1.27, 8.14, 14.46], [-4.06, 8.14, 14.46], [-1.39, 2.56, 14.76], [-3.94, 2.56, 14.76], [-2.66, 0.43, 14.88], [-2.66, 5.57, 14.96], [-2.66, 1.87, 15.35], [-5.33, 3.84, 15.9], [-2.66, 9.06, 15.9], [-2.66, 5.81, 16.45], [-2.66, 2.11, 16.85], [-2.66, 7.25, 16.92], [-3.94, 5.12, 17.04], [-1.39, 5.12, 17.04], [-4.06, 9.98, 17.34], [-1.27, 9.98, 17.34], [-5.33, 7.86, 17.46], [-5.33, 2.55, 17.53], [-5.33, 9.29, 17.93], [-2.66, 0.82, 18.48], [-5.33, 6.04, 18.48], [-5.33, 2.79, 19.03], [-5.33, 9.55, 19.43], [-5.32, 4.23, 19.5], [-1.26, 2.08, 19.62], [-4.06, 2.09, 19.63], [-1.37, 7.0, 20.0], [-3.94, 6.99, 20.0], [-2.64, 4.89, 19.97], [-2.64, 10.02, 20.16], [-2.65, 6.29, 20.55], [-5.34, 8.3, 21.08], [-2.62, 3.08, 20.96], [-2.66, 10.31, 21.64], [-2.61, 6.42, 22.06], [-2.58, 1.3, 22.11], [-3.97, 9.68, 22.22], [-1.41, 9.57, 22.27], [-4.09, 3.95, 22.26], [-1.3, 3.85, 22.47], [-5.36, 1.87, 22.75], [-5.15, 7.18, 22.8], [-5.38, 3.38, 22.86], [-2.94, 5.22, 23.73], [-5.32, 0.07, 23.7], [-5.5, 7.44, 24.28], [-5.44, 3.9, 24.29], [-5.03, 8.82, 24.8], [-1.31, 6.58, 25.04], [-4.68, 6.36, 25.05], [-9.4, 1.24, 7.04], [-6.59, 1.23, 7.03], [-10.65, 9.51, 7.1], [-0.0, 4.18, 6.88], [-10.66, 0.57, 7.58], [-7.99, 2.31, 8.09], [-10.65, 7.88, 8.26], [-10.66, 4.44, 8.32], [-0.0, 0.65, 9.12], [-0.0, 5.96, 8.75], [-6.62, 3.84, 9.05], [-9.36, 3.84, 9.04], [-6.73, 8.65, 9.66], [-9.26, 8.66, 9.66], [-8.0, 6.53, 9.71], [-8.0, 1.14, 9.82], [-7.99, 7.94, 10.24], [-10.66, 9.95, 10.8], [-7.99, 4.65, 10.61], [-7.99, 1.43, 11.3], [-7.99, 8.18, 11.72], [-8.0, 2.89, 11.7], [-9.26, 0.75, 11.92], [-6.73, 0.75, 11.91], [-9.38, 5.57, 12.16], [-6.61, 5.57, 12.16], [-0.0, 3.45, 12.31], [0.0, 8.59, 12.38], [0.0, 4.89, 12.77], [-7.99, 6.86, 13.32], [0.0, 1.64, 13.32], [0.0, 8.83, 13.87], [0.0, 5.13, 14.27], [0.0, 10.27, 14.34], [-6.6, 8.14, 14.46], [-9.39, 8.14, 14.46], [-6.72, 2.56, 14.76], [-9.27, 2.56, 14.76], [-7.99, 0.43, 14.88], [-7.99, 5.57, 14.96], [-7.99, 1.87, 15.35], [0.0, 3.84, 15.9], [-7.99, 9.06, 15.9], [-7.99, 5.81, 16.45], [-7.99, 2.11, 16.85], [-7.99, 7.25, 16.92], [-9.27, 5.12, 17.04], [-6.72, 5.12, 17.04], [-9.39, 9.98, 17.34], [-6.6, 9.98, 17.34], [0.0, 7.86, 17.46], [0.0, 2.55, 17.53], [0.0, 9.29, 17.93], [-7.99, 0.82, 18.48], [0.0, 6.04, 18.48], [0.0, 2.79, 19.03], [-10.66, 9.52, 19.44], [-10.65, 4.22, 19.52], [-6.61, 2.1, 19.62], [-9.4, 2.07, 19.62], [-6.71, 7.02, 19.91], [-9.29, 7.02, 19.93], [-8.01, 4.91, 19.92], [-7.99, 10.02, 20.19], [-7.99, 6.32, 20.47], [-10.65, 8.24, 21.11], [-8.07, 3.09, 20.94], [-8.01, 10.31, 21.67], [-7.99, 6.52, 21.97], [-8.05, 1.31, 22.11], [-9.3, 9.61, 22.28], [-6.73, 9.63, 22.31], [-9.42, 3.92, 22.39], [-6.61, 3.98, 22.2], [-10.59, 1.92, 23.32], [-0.0, 7.18, 22.94], [-10.65, 3.43, 23.14], [-7.79, 5.4, 23.7], [-0.06, 10.4, 23.7], [-0.06, 7.29, 24.46], [-10.64, 4.14, 24.55], [-0.07, 8.78, 24.94], [-6.98, 7.26, 24.52], [-9.51, 6.57, 25.09], [-8.73, 7.02, 43.52], [-6.96, 3.83, 43.22], [-6.96, 10.33, 42.96], [-8.74, 1.87, 42.21], [-6.96, 7.66, 41.52], [-8.74, 5.25, 41.39], [-6.96, 0.72, 40.24], [-8.74, 2.79, 39.65], [-8.73, 9.01, 39.74], [-6.96, 5.9, 39.36], [-6.96, 8.3, 37.55], [-6.96, 0.63, 37.25], [-8.74, 6.86, 35.98], [-8.74, 9.63, 35.68], [-8.74, 1.65, 33.99], [-6.96, 9.0, 33.48], [-6.96, 4.82, 33.38], [-8.73, 6.86, 32.89], [-6.96, 2.28, 31.94], [-8.74, 10.43, 31.74], [-6.95, 5.82, 30.76], [-8.72, 7.87, 30.29], [-8.71, 3.69, 30.19], [-6.97, 0.6, 29.68], [-6.97, 3.17, 27.93], [-7.01, 5.9, 27.54], [-8.75, 1.94, 26.24], [-9.15, 4.7, 26.02], [-1.63, 7.02, 43.52], [-10.51, 3.83, 43.22], [-10.51, 10.33, 42.96], [-1.63, 1.87, 42.21], [-10.51, 7.66, 41.52], [-1.63, 5.25, 41.39], [-10.51, 0.72, 40.24], [-1.63, 2.79, 39.65], [-1.63, 9.01, 39.74], [-10.51, 5.9, 39.36], [-10.51, 8.3, 37.55], [-10.51, 0.63, 37.25], [-1.63, 6.86, 35.98], [-1.63, 9.63, 35.68], [-1.63, 1.65, 33.99], [-10.51, 9.0, 33.48], [-10.51, 4.82, 33.38], [-1.63, 6.86, 32.89], [-10.51, 2.28, 31.94], [-1.63, 10.43, 31.74], [-10.51, 5.83, 30.82], [-1.64, 7.88, 30.31], [-1.64, 3.69, 30.21], [-10.51, 0.58, 29.68], [-10.53, 3.11, 28.05], [-10.56, 5.92, 27.95], [-1.6, 1.86, 26.3], [-1.46, 4.66, 26.08], [-5.18, 7.02, 43.52], [-3.41, 3.83, 43.22], [-3.4, 10.33, 42.96], [-5.18, 1.87, 42.21], [-3.41, 7.66, 41.52], [-5.18, 5.25, 41.39], [-3.41, 0.72, 40.24], [-5.18, 2.79, 39.65], [-5.18, 9.01, 39.74], [-3.41, 5.9, 39.36], [-3.41, 8.3, 37.55], [-3.41, 0.63, 37.25], [-5.18, 6.86, 35.98], [-5.18, 9.63, 35.68], [-5.18, 1.65, 33.99], [-3.41, 9.0, 33.48], [-3.41, 4.82, 33.38], [-5.18, 6.86, 32.89], [-3.41, 2.28, 31.94], [-5.18, 10.43, 31.74], [-3.41, 5.83, 30.78], [-5.19, 7.87, 30.28], [-5.18, 3.69, 30.16], [-3.4, 0.59, 29.69], [-3.38, 3.16, 27.95], [-3.35, 5.95, 27.76], [-5.18, 1.66, 26.48], [-5.06, 4.52, 26.15]], "relaxed_positions_A": [[-4.07, 1.24, 7.04], [-1.26, 1.23, 7.03], [-5.32, 9.51, 7.1], [-5.33, 4.18, 6.88], [-5.33, 0.57, 7.58], [-2.66, 2.31, 8.09], [-5.33, 7.88, 8.26], [-5.33, 4.44, 8.32], [-5.33, 0.65, 9.12], [-5.33, 5.96, 8.75], [-1.29, 3.84, 9.05], [-4.03, 3.84, 9.04], [-1.4, 8.65, 9.66], [-3.93, 8.66, 9.66], [-2.67, 6.53, 9.71], [-2.67, 1.14, 9.82], [-2.66, 7.94, 10.24], [-5.33, 9.95, 10.8], [-2.66, 4.65, 10.61], [-2.66, 1.43, 11.3], [-2.67, 8.18, 11.72], [-2.67, 2.89, 11.7], [-3.93, 0.75, 11.92], [-1.4, 0.75, 11.91], [-4.05, 5.57, 12.16], [-1.28, 5.57, 12.16], [-5.33, 3.45, 12.31], [-5.33, 8.59, 12.38], [-5.33, 4.89, 12.77], [-2.66, 6.86, 13.32], [-5.33, 1.64, 13.32], [-5.33, 8.83, 13.87], [-5.33, 5.13, 14.27], [-5.33, 10.27, 14.34], [-1.27, 8.14, 14.46], [-4.06, 8.14, 14.46], [-1.39, 2.56, 14.76], [-3.94, 2.56, 14.76], [-2.66, 0.43, 14.88], [-2.66, 5.57, 14.96], [-2.66, 1.87, 15.35], [-5.33, 3.84, 15.9], [-2.66, 9.06, 15.9], [-2.66, 5.81, 16.45], [-2.66, 2.11, 16.85], [-2.66, 7.25, 16.92], [-3.94, 5.12, 17.04], [-1.39, 5.12, 17.04], [-4.06, 9.98, 17.34], [-1.27, 9.98, 17.34], [-5.33, 7.86, 17.46], [-5.33, 2.55, 17.53], [-5.33, 9.29, 17.93], [-2.66, 0.82, 18.48], [-5.33, 6.04, 18.48], [-5.33, 2.79, 19.03], [-5.32, 9.56, 19.43], [-5.32, 4.23, 19.49], [-1.26, 2.08, 19.61], [-4.06, 2.09, 19.62], [-1.37, 7.01, 19.97], [-3.94, 6.99, 19.96], [-2.64, 4.89, 19.95], [-2.63, 10.01, 20.14], [-2.66, 6.29, 20.52], [-5.34, 8.3, 21.07], [-2.62, 3.08, 20.97], [-2.64, 10.29, 21.62], [-2.63, 6.45, 22.03], [-2.58, 1.29, 22.08], [-3.94, 9.65, 22.2], [-1.39, 9.57, 22.25], [-4.09, 3.97, 22.2], [-1.31, 3.87, 22.44], [-5.34, 1.84, 22.61], [-5.2, 7.15, 22.75], [-5.35, 3.34, 22.81], [-2.94, 5.27, 23.74], [-5.28, 0.09, 23.68], [-5.5, 7.43, 24.24], [-5.34, 3.75, 24.27], [-4.96, 8.8, 24.73], [-1.36, 6.53, 24.98], [-4.7, 6.3, 24.96], [-9.4, 1.24, 7.04], [-6.59, 1.23, 7.03], [-10.65, 9.51, 7.1], [-0.0, 4.18, 6.88], [-10.66, 0.57, 7.58], [-7.99, 2.31, 8.09], [-10.65, 7.88, 8.26], [-10.66, 4.44, 8.32], [-0.0, 0.65, 9.12], [-0.0, 5.96, 8.75], [-6.62, 3.84, 9.05], [-9.36, 3.84, 9.04], [-6.73, 8.65, 9.66], [-9.26, 8.66, 9.66], [-8.0, 6.53, 9.71], [-8.0, 1.14, 9.82], [-7.99, 7.94, 10.24], [-10.66, 9.95, 10.8], [-7.99, 4.65, 10.61], [-7.99, 1.43, 11.3], [-7.99, 8.18, 11.72], [-8.0, 2.89, 11.7], [-9.26, 0.75, 11.92], [-6.73, 0.75, 11.91], [-9.38, 5.57, 12.16], [-6.61, 5.57, 12.16], [-0.0, 3.45, 12.31], [0.0, 8.59, 12.38], [0.0, 4.89, 12.77], [-7.99, 6.86, 13.32], [0.0, 1.64, 13.32], [0.0, 8.83, 13.87], [0.0, 5.13, 14.27], [0.0, 10.27, 14.34], [-6.6, 8.14, 14.46], [-9.39, 8.14, 14.46], [-6.72, 2.56, 14.76], [-9.27, 2.56, 14.76], [-7.99, 0.43, 14.88], [-7.99, 5.57, 14.96], [-7.99, 1.87, 15.35], [0.0, 3.84, 15.9], [-7.99, 9.06, 15.9], [-7.99, 5.81, 16.45], [-7.99, 2.11, 16.85], [-7.99, 7.25, 16.92], [-9.27, 5.12, 17.04], [-6.72, 5.12, 17.04], [-9.39, 9.98, 17.34], [-6.6, 9.98, 17.34], [0.0, 7.86, 17.46], [0.0, 2.55, 17.53], [0.0, 9.29, 17.93], [-7.99, 0.82, 18.48], [0.0, 6.04, 18.48], [0.0, 2.79, 19.03], [-10.65, 9.52, 19.44], [-10.66, 4.22, 19.5], [-6.61, 2.1, 19.61], [-9.4, 2.08, 19.61], [-6.71, 7.02, 19.89], [-9.29, 7.02, 19.91], [-8.01, 4.9, 19.93], [-7.99, 10.02, 20.18], [-8.0, 6.31, 20.47], [-10.64, 8.23, 21.13], [-8.06, 3.09, 20.98], [-8.0, 10.3, 21.66], [-8.0, 6.54, 21.96], [-8.05, 1.3, 22.11], [-9.27, 9.59, 22.27], [-6.72, 9.64, 22.28], [-9.44, 3.92, 22.37], [-6.6, 3.98, 22.22], [-10.63, 1.9, 23.26], [-0.01, 7.13, 22.91], [-10.67, 3.41, 23.11], [-7.81, 5.47, 23.74], [-0.03, 10.38, 23.72], [-0.09, 7.24, 24.43], [-10.66, 4.1, 24.52], [-0.11, 8.73, 24.9], [-6.97, 7.33, 24.53], [-9.54, 6.52, 25.06], [-8.77, 7.02, 43.49], [-6.99, 3.83, 43.19], [-6.99, 10.33, 42.93], [-8.77, 1.87, 42.18], [-6.99, 7.66, 41.48], [-8.77, 5.24, 41.36], [-6.99, 0.72, 40.21], [-8.77, 2.79, 39.61], [-8.77, 9.01, 39.7], [-6.99, 5.9, 39.32], [-6.99, 8.3, 37.52], [-6.99, 0.63, 37.22], [-8.77, 6.85, 35.95], [-8.77, 9.63, 35.65], [-8.77, 1.65, 33.96], [-6.99, 9.0, 33.45], [-6.99, 4.81, 33.35], [-8.77, 6.86, 32.86], [-6.99, 2.27, 31.91], [-8.77, 10.43, 31.7], [-7.0, 5.86, 30.74], [-8.77, 7.9, 30.27], [-8.76, 3.71, 30.17], [-7.0, 0.61, 29.65], [-7.02, 3.04, 27.92], [-7.02, 5.8, 27.61], [-8.81, 1.85, 26.17], [-9.18, 4.59, 26.03], [-1.66, 7.02, 43.49], [-10.55, 3.83, 43.19], [-10.54, 10.33, 42.93], [-1.66, 1.87, 42.18], [-10.55, 7.66, 41.48], [-1.67, 5.24, 41.36], [-10.55, 0.72, 40.21], [-1.66, 2.79, 39.61], [-1.66, 9.01, 39.7], [-10.55, 5.9, 39.32], [-10.55, 8.3, 37.52], [-10.55, 0.63, 37.22], [-1.66, 6.85, 35.95], [-1.66, 9.63, 35.65], [-1.67, 1.65, 33.96], [-10.55, 9.0, 33.45], [-10.55, 4.81, 33.35], [-1.66, 6.86, 32.86], [-10.55, 2.27, 31.91], [-1.67, 10.43, 31.7], [-10.56, 5.85, 30.78], [-1.67, 7.91, 30.29], [-1.68, 3.7, 30.2], [-10.54, 0.6, 29.65], [-10.57, 3.06, 28.0], [-10.59, 5.89, 27.91], [-1.64, 1.76, 26.22], [-1.48, 4.53, 26.08], [-5.22, 7.02, 43.49], [-3.44, 3.83, 43.19], [-3.44, 10.33, 42.93], [-5.22, 1.87, 42.18], [-3.44, 7.66, 41.48], [-5.22, 5.24, 41.36], [-3.44, 0.72, 40.21], [-5.22, 2.79, 39.61], [-5.22, 9.01, 39.7], [-3.44, 5.9, 39.32], [-3.44, 8.3, 37.52], [-3.44, 0.63, 37.22], [-5.22, 6.85, 35.95], [-5.22, 9.63, 35.65], [-5.22, 1.65, 33.96], [-3.44, 9.0, 33.45], [-3.44, 4.81, 33.35], [-5.22, 6.86, 32.86], [-3.44, 2.27, 31.91], [-5.22, 10.43, 31.7], [-3.43, 5.86, 30.76], [-5.22, 7.89, 30.25], [-5.22, 3.72, 30.15], [-3.44, 0.6, 29.66], [-3.41, 3.03, 27.93], [-3.38, 5.82, 27.79], [-5.23, 1.58, 26.41], [-5.1, 4.43, 26.12]], "largest_force_eV_per_A": 0.078}, "run_times": ["structure search with the learned potential PET-MAD and D3 (252 atoms): 709 s on 16 vCPUs (AMD EPYC).", "r²SCAN+rVV10 potentials and edges of a bulk crystal in our DFT code (12 atoms): 8 s on 16 vCPUs (AMD EPYC).", "HSE06 band edges of a bulk crystal in our DFT code (12 atoms): 18 s on 16 vCPUs (AMD EPYC).", "r²SCAN+rVV10 relaxation of a slab in our DFT code, 5 runs (84 to 252 atoms): 159 to 1,829 s each on 16 vCPUs (Intel Xeon).", "r²SCAN+rVV10 single point of a slab in our DFT code, 2 runs (252 atoms): 758 to 1,143 s each on 60 vCPUs (Intel Xeon).", "r²SCAN+rVV10 single point of a slab in our DFT code, 3 runs (84 to 168 atoms): 275 to 472 s each on 16 vCPUs (Intel Xeon)."]}